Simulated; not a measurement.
{"material": "I-42m Cu₂CdGeSe₄(001) on P-4m2 Ga₂AsP(100) [zincblende (110)]", "family": "junctions of semiconductors and insulators", "design": {"substrate": "Ga2AsP", "film": "Cu2CdGeSe4", "fit": 1}, "method": "One abrupt interface between two stoichiometric slabs in vacuum, at 0 K, with the film strained to the substrate. Indices are on the axes of each space group's standard setting. Each crystal was relaxed beforehand in r²SCAN+rVV10 in VASP. The learned potential PET-MAD ranked its faces and endings, and with D3 chose the arrangement, and but for magnetic metals and some other magnets set the film's thinning and inner displacements and each slab's far face, which DFT holds as they are. r²SCAN+rVV10 in our DFT code (PAW, 480 eV, dipole correction) relaxed up to 6 Å on each side of the interface, and the same atoms of each slab alone, for up to three pairs of endings. The values are those of the pair with the highest work of separation less the cost of its two cuts, which is the potential's less what the bare slabs gain in DFT. Band edges are those of the unstrained bulk crystals in HSE06, plus any spin–orbit shift from r²SCAN in VASP, lined up by the atoms' potentials in each slab's middle, and followed to the interface along any field there.", "check_against_measurements": {"summary": "The valence offsets were compared with published measurements on 103 pairs, whatever face was measured, and the conduction offsets on 40, many of them derived from measured gaps. They were 0.91 and 0.93 eV off (root mean square). Half of the valence offsets were within 0.38 eV, but 19 missed by over 1 eV, and the worst by 3.9 eV. Sorted afterwards, those with a face that is said to be made neutral by a partly filled plane, or with a warning of a field, did no better than predicting no change, and those with a gap of over 6 eV were about 1.2 eV off. The work and the dipole are unchecked. About a fifth of the library was added after this comparison: most of its magnets, ordered alloys and semimetals, every crystal of over 24 atoms, and those with Pr, Nd or a noble gas.", "properties": {"valence offset": {"bar": "missed, with a mean error in a change of 0.92 eV, against a bar of 0.35 and 1.76 for predicting no change", "least_change_taken_as_resolved": "0.95 eV"}, "conduction offset": {"bar": "missed, with a mean error in a change of 0.70 eV, against a bar of 0.35 and 1.42 for predicting no change", "least_change_taken_as_resolved": "0.95 eV"}}}, "warnings": ["Under this face, Ga₂AsP's ordered cell has planes with unlike shares of As and P, where a random alloy's are alike. So its bare levels and the values belong to this ordering and ending, and needn't be the alloy's.", "Ga₂AsP is a small ordered cell, which stands for a crystal whose mixed atoms are usually disordered. Its gap and band edges may differ from a random one's by a few tenths of an eV.", "Nothing tests how far the two crystals would react in time, or whether this interface could be grown. Other faces, endings or oxygen contents can give very different values."], "caution": "Some of these results are doubtful; see the notes after them.", "substrate": {"formula": "Ga2AsP", "space_group": "P-4m2", "lattice_lengths_A": [3.912, 3.912, 5.561], "face": "(100)", "cells_in_the_ending": 1, "outer_planes_before_relaxing": "GaP, GaAs at 2.0 Å", "on_the_relaxed_bare_face": "each element's outermost atom lies at a depth of 0.0 Å for P, 0.5 Å for Ga and 2.1 Å for As", "hse06_gap_eV": 1.76, "r2scan_rvv10_gap_without_spin_orbit_coupling_eV": 1.45, "spin_orbit_coupling_included": true, "bare_ionisation_energy_eV": 5.4, "bare_electron_affinity_eV": 3.64}, "film": {"formula": "Cu2CdGeSe4", "space_group": "I-42m", "lattice_lengths_A": [5.754, 5.754, 11.037], "face": "(001)", "cells_in_the_ending": 1, "outer_planes_before_relaxing": "Cu, Se₂ at 1.3 Å, CdGe at 2.8 Å (the cut goes through a plane of Cu₂, and leaves it partly filled, with Cu)", "on_the_relaxed_bare_face": "each element's outermost atom lies at a depth of 0.0 Å for Cu, 0.1 Å for Se, 1.6 Å for Cd and 1.7 Å for Ge", "note": "The lattice lengths are the unstrained crystal's, and the bare levels the strained film's.", "hse06_gap_eV": 0.83, "r2scan_rvv10_gap_without_spin_orbit_coupling_eV": 0.17, "spin_orbit_coupling_included": true, "bare_ionisation_energy_eV": 5.27, "bare_electron_affinity_eV": 4.44}, "fit": "2 cells of Cu₂CdGeSe₄(001) on 3 of Ga₂AsP(100), with [010] along [001], in 65.3 Å² and 136 atoms; the film is strained by +2.0% and −3.4% in the plane and +1.1% along its normal", "values": {"valence_offset_eV": 0.43, "conduction_offset_eV": -0.5, "work_of_separation_J_per_m2": 0.54, "shortest_distance_across_A": 2.21, "interface_dipole_eV": 0.3, "alignment": "straddling (type I), with the lower conduction edge in Cu₂CdGeSe₄ and the higher valence edge in Cu₂CdGeSe₄"}, "standard_errors": {}, "definitions": {"valence_offset_eV": "The film's valence edge less the substrate's.", "conduction_offset_eV": "The film's conduction edge less the substrate's.", "work_of_separation_J_per_m2": "The energy to part the interface into two relaxed slabs, with the film still strained.", "shortest_distance_across_A": "The shortest distance between an atom of the substrate and one of the film.", "interface_dipole_eV": "How far joining raises the film's levels against the substrate's, from where a common vacuum level puts them."}, "search": ["the learned potential PET-MAD, with D3's dispersion, relaxed 32 placings of 2 pairs of endings, and has a work of separation of 0.52 J/m² for this one", "Ga₂AsP ends, before relaxing and in one cell of its face, in GaP, GaAs at 2.0 Å", "Cu₂CdGeSe₄ ends, before relaxing and in one cell of its face, in Cu, Se₂ at 1.3 Å, CdGe at 2.8 Å (the cut goes through a plane of Cu₂, and leaves it partly filled, with Cu)", "Ga₂AsP's indices are on its ordered cell's axes, and its (100) is the (110) face of its parent zincblende"], "other_endings": ["in the same DFT with Ga₂AsP ending in GaAs, GaP at 2.0 Å, which ranks 0.14 J/m² behind: valence offset +0.72 eV, conduction offset −0.21 eV, dipole +0.61 eV and work of separation 0.40 J/m², with a bare ionisation energy of 5.39 eV for Ga₂AsP and Cu–As nearest across (its joined cell's furthest atom, of Cu, moved 0.72 Å)"], "bonding": "shortest distance across 2.21 Å (Cu–P, the film's atom first); contacts within 1.17 times their covalent radii and 0.7 Å of both atoms' shortest: Cu–P 3.1 per nm² at 2.21–2.24 Å", "structure": {"cell_A": [[0.0, 5.561, 0.0], [-11.737, 0.0, 0.0], [0.0, 0.0, 57.6]], "symbols": "Ga As Ga P Ga As Ga P Ga As Ga P Ga As Ga P Ga As Ga P Ga As Ga P Ga As Ga P Ga As Ga P Ga As Ga P Ga As Ga P Ga As Ga P Ga As Ga P Ga As Ga P Ga As Ga P Ga As Ga P Ga As Ga P Ga As Ga P Ga As Ga P Cu Se Se Cd Ge Se Se Cu Cu Se Se Cd Ge Se Se Cu Cu Se Se Cd Ge Se Se Cu Cu Se Se Cd Ge Se Se Cu Cu Se Se Cd Ge Se Se Cu Cu Se Se Cd Ge Se Se Cu Cu Se Se Cd Ge Se Se Cu Cu Se Se Cd Ge Se Se Cu", "substrate_atoms": 72, "positions_from_the_learned_potential_A": [[-5.87, 4.55, 7.3], [-7.82, 0.17, 6.56], [-7.82, 1.43, 8.68], [-5.86, 2.78, 8.83], [-5.86, 4.15, 10.78], [-7.82, 0.04, 10.72], [-7.82, 1.44, 12.71], [-5.87, 2.78, 12.71], [-5.87, 4.12, 14.66], [-7.82, 0.0, 14.66], [-7.82, 1.44, 16.62], [-5.87, 2.78, 16.62], [-5.87, 4.12, 18.58], [-7.82, 0.0, 18.58], [-7.82, 1.44, 20.53], [-5.87, 2.78, 20.53], [-5.87, 4.12, 22.49], [-7.82, 0.0, 22.49], [-7.83, 1.41, 24.46], [-5.88, 2.77, 24.42], [-5.85, 4.07, 26.4], [-7.81, 5.5, 26.44], [-7.76, 1.69, 28.08], [-5.85, 2.96, 28.48], [-1.96, 4.55, 7.3], [-3.91, 0.17, 6.56], [-3.91, 1.43, 8.68], [-1.95, 2.78, 8.83], [-1.95, 4.15, 10.78], [-3.91, 0.04, 10.72], [-3.91, 1.44, 12.71], [-1.96, 2.78, 12.71], [-1.96, 4.12, 14.66], [-3.91, 0.0, 14.66], [-3.91, 1.44, 16.62], [-1.96, 2.78, 16.62], [-1.96, 4.12, 18.58], [-3.91, 0.0, 18.58], [-3.91, 1.44, 20.53], [-1.96, 2.78, 20.53], [-1.96, 4.12, 22.49], [-3.91, 0.0, 22.49], [-3.92, 1.45, 24.42], [-1.95, 2.77, 24.41], [-1.99, 4.14, 26.32], [-3.94, 5.55, 26.39], [-3.97, 1.69, 28.08], [-2.01, 2.93, 28.33], [-9.78, 4.55, 7.3], [-11.74, 0.17, 6.56], [-11.73, 1.43, 8.68], [-9.78, 2.78, 8.83], [-9.78, 4.15, 10.78], [-11.73, 0.04, 10.72], [0.0, 1.44, 12.71], [-9.78, 2.78, 12.71], [-9.78, 4.12, 14.66], [0.0, 0.0, 14.66], [0.0, 1.44, 16.62], [-9.78, 2.78, 16.62], [-9.78, 4.12, 18.58], [0.0, 0.0, 18.58], [0.0, 1.44, 20.53], [-9.78, 2.78, 20.53], [-9.78, 4.12, 22.49], [0.0, 0.0, 22.49], [-11.72, 1.44, 24.44], [-9.78, 2.79, 24.46], [-9.78, 4.1, 26.45], [-0.01, 5.54, 26.43], [-0.04, 1.7, 28.09], [-9.77, 2.82, 28.46], [-5.71, 0.86, 51.04], [-1.31, 4.74, 50.93], [-4.24, 2.54, 50.93], [-2.78, 0.85, 49.47], [-5.72, 3.63, 49.4], [-1.2, 2.33, 47.9], [-4.37, 4.94, 47.9], [-2.78, 3.63, 46.65], [-11.59, 0.86, 46.61], [-4.14, 2.15, 45.35], [-1.43, 5.12, 45.35], [-5.72, 3.64, 43.84], [-2.78, 0.86, 43.84], [-4.13, 5.13, 42.34], [-1.44, 2.14, 42.33], [-5.72, 0.85, 41.07], [-2.79, 3.64, 41.04], [-1.2, 4.93, 39.77], [-4.37, 2.34, 39.77], [-2.79, 0.86, 38.26], [-5.72, 3.64, 38.27], [-1.2, 2.35, 36.76], [-4.37, 4.93, 36.76], [-2.85, 3.56, 35.52], [-11.61, 0.84, 35.44], [-4.2, 2.19, 34.1], [-1.5, 5.09, 34.27], [-5.67, 3.71, 32.42], [-2.75, 0.87, 32.72], [-4.05, 5.31, 31.01], [-1.22, 2.02, 31.36], [-2.53, 3.7, 30.36], [-11.58, 0.86, 51.04], [-7.17, 4.74, 50.93], [-10.11, 2.54, 50.93], [-8.65, 0.85, 49.47], [-11.58, 3.63, 49.4], [-7.07, 2.33, 47.9], [-10.23, 4.94, 47.9], [-8.65, 3.63, 46.65], [-5.72, 0.86, 46.61], [-10.01, 2.15, 45.35], [-7.3, 5.12, 45.35], [-11.59, 3.64, 43.84], [-8.65, 0.86, 43.84], [-10.0, 5.13, 42.34], [-7.3, 2.14, 42.33], [-11.59, 0.85, 41.07], [-8.65, 3.64, 41.04], [-7.07, 4.93, 39.77], [-10.24, 2.34, 39.77], [-8.65, 0.86, 38.26], [-11.59, 3.64, 38.27], [-7.07, 2.35, 36.76], [-10.24, 4.93, 36.76], [-8.59, 3.7, 35.52], [-5.71, 0.86, 35.42], [-9.97, 2.17, 34.31], [-7.24, 5.08, 34.14], [-11.51, 3.71, 32.79], [-8.67, 0.87, 32.78], [-10.14, 5.37, 31.26], [-7.35, 2.04, 31.19], [-9.05, 3.52, 30.47]], "relaxed_positions_A": [[-5.87, 4.55, 7.3], [-7.82, 0.17, 6.56], [-7.82, 1.43, 8.68], [-5.86, 2.78, 8.83], [-5.86, 4.15, 10.78], [-7.82, 0.04, 10.72], [-7.82, 1.44, 12.71], [-5.87, 2.78, 12.71], [-5.87, 4.12, 14.66], [-7.82, 0.0, 14.66], [-7.82, 1.44, 16.62], [-5.87, 2.78, 16.62], [-5.87, 4.12, 18.58], [-7.82, 0.0, 18.58], [-7.82, 1.44, 20.53], [-5.87, 2.78, 20.53], [-5.87, 4.12, 22.49], [-7.82, 0.0, 22.49], [-7.83, 1.42, 24.47], [-5.88, 2.77, 24.43], [-5.85, 4.07, 26.4], [-7.8, 5.51, 26.45], [-7.74, 1.69, 28.13], [-5.84, 2.98, 28.48], [-1.96, 4.55, 7.3], [-3.91, 0.17, 6.56], [-3.91, 1.43, 8.68], [-1.95, 2.78, 8.83], [-1.95, 4.15, 10.78], [-3.91, 0.04, 10.72], [-3.91, 1.44, 12.71], [-1.96, 2.78, 12.71], [-1.96, 4.12, 14.66], [-3.91, 0.0, 14.66], [-3.91, 1.44, 16.62], [-1.96, 2.78, 16.62], [-1.96, 4.12, 18.58], [-3.91, 0.0, 18.58], [-3.91, 1.44, 20.53], [-1.96, 2.78, 20.53], [-1.96, 4.12, 22.49], [-3.91, 0.0, 22.49], [-3.92, 1.45, 24.43], [-1.95, 2.77, 24.41], [-1.98, 4.13, 26.33], [-3.93, 5.55, 26.39], [-3.96, 1.68, 28.1], [-2.0, 2.94, 28.34], [-9.78, 4.55, 7.3], [-11.74, 0.17, 6.56], [-11.73, 1.43, 8.68], [-9.78, 2.78, 8.83], [-9.78, 4.15, 10.78], [-11.73, 0.04, 10.72], [0.0, 1.44, 12.71], [-9.78, 2.78, 12.71], [-9.78, 4.12, 14.66], [0.0, 0.0, 14.66], [0.0, 1.44, 16.62], [-9.78, 2.78, 16.62], [-9.78, 4.12, 18.58], [0.0, 0.0, 18.58], [0.0, 1.44, 20.53], [-9.78, 2.78, 20.53], [-9.78, 4.12, 22.49], [0.0, 0.0, 22.49], [-11.72, 1.44, 24.45], [-9.77, 2.79, 24.46], [-9.78, 4.1, 26.46], [-0.0, 5.54, 26.43], [-0.04, 1.71, 28.12], [-9.76, 2.81, 28.45], [-5.71, 0.87, 51.04], [-1.31, 4.75, 50.93], [-4.25, 2.55, 50.93], [-2.79, 0.86, 49.47], [-5.72, 3.64, 49.39], [-1.21, 2.34, 47.9], [-4.37, 4.95, 47.89], [-2.79, 3.64, 46.65], [-11.59, 0.86, 46.61], [-4.14, 2.16, 45.35], [-1.44, 5.13, 45.35], [-5.72, 3.64, 43.83], [-2.79, 0.86, 43.84], [-4.14, 5.14, 42.33], [-1.44, 2.15, 42.33], [-5.72, 0.86, 41.07], [-2.79, 3.64, 41.03], [-1.21, 4.94, 39.77], [-4.37, 2.35, 39.77], [-2.79, 0.86, 38.26], [-5.72, 3.65, 38.26], [-1.2, 2.35, 36.75], [-4.37, 4.93, 36.75], [-2.85, 3.57, 35.52], [-11.61, 0.85, 35.44], [-4.2, 2.2, 34.11], [-1.51, 5.11, 34.27], [-5.66, 3.73, 32.42], [-2.76, 0.89, 32.73], [-4.05, 5.35, 30.99], [-1.23, 2.06, 31.37], [-2.52, 3.75, 30.33], [-11.58, 0.87, 51.04], [-7.18, 4.75, 50.93], [-10.12, 2.55, 50.93], [-8.66, 0.86, 49.47], [-11.59, 3.64, 49.39], [-7.07, 2.34, 47.9], [-10.24, 4.95, 47.89], [-8.65, 3.64, 46.65], [-5.72, 0.86, 46.61], [-10.01, 2.16, 45.35], [-7.3, 5.13, 45.35], [-11.59, 3.64, 43.83], [-8.66, 0.86, 43.84], [-10.0, 5.14, 42.33], [-7.31, 2.15, 42.33], [-11.59, 0.86, 41.07], [-8.66, 3.64, 41.03], [-7.07, 4.94, 39.77], [-10.24, 2.35, 39.77], [-8.66, 0.86, 38.26], [-11.59, 3.65, 38.26], [-7.07, 2.35, 36.75], [-10.24, 4.93, 36.75], [-8.6, 3.7, 35.53], [-5.72, 0.87, 35.42], [-9.96, 2.17, 34.31], [-7.25, 5.08, 34.13], [-11.51, 3.72, 32.82], [-8.68, 0.88, 32.77], [-10.15, 5.37, 31.25], [-7.35, 2.05, 31.17], [-9.05, 3.53, 30.45]], "largest_force_eV_per_A": 0.033}, "notes_on_the_results": {"known_limit": "Our DFT code often warns that a k-mesh, which is shifted off Γ, lacks the crystal's symmetry. For 107 bulk crystals with that warning, the HSE06 gaps were within 0.1 eV of VASP's. Its effect on the slabs is untested. ", "warnings": ["Cu₂CdGeSe₄'s bare levels, and so the dipole, are those of its partly filled plane, and may be far from a real surface's. So may the line-up, where the crystals hardly bond."]}, "run_times": ["structure search with the learned potential PET-MAD and D3 (136 atoms): 208 s on 16 vCPUs (AMD EPYC).", "r²SCAN+rVV10 potentials and edges of a bulk crystal in our DFT code, 2 runs (4 to 8 atoms): 7 to 15 s each on 16 vCPUs (AMD EPYC, Intel Xeon).", "HSE06 band edges of a bulk crystal in our DFT code, 2 runs (4 to 8 atoms): 6 to 19 s each on 16 vCPUs (AMD EPYC).", "r²SCAN+rVV10 relaxation of a slab in our DFT code, 5 runs (64 to 136 atoms): 43 to 1,141 s each on 16 vCPUs (AMD EPYC, Intel Xeon).", "r²SCAN+rVV10 single point of a slab in our DFT code, 5 runs (64 to 136 atoms): 33 to 396 s each on 16 vCPUs (AMD EPYC, Intel Xeon)."]}